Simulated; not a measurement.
{"series": "Competing phases: perovskite BaTiO₃ with 4 M for Ba and 4 Hf for Ti in 8 formula units, with its cations in a quasi-random order, stress-free", "what_changes": "M", "about": "These values are gathered from the members' own records, and the series may have further members that aren't given here. A pair of members is compared in the methods that have both. The methods disagree on it if two put it in opposite orders, each by more than any stated margin, and it's otherwise too close to tell if one is within that margin. Signs are counted likewise. A percentage is null where the mean size is within the margin. Agreement between methods doesn't show that they're right.", "quantities": [{"quantity": "its energy over the compounds into which it could split, in meV per formula unit", "methods_and_checks": ["DFT in VASP at 0 K, in small ordered cells, from structures that the learned potential PET-MAD proposed. Each functional has its own relaxations, but for HSE06, which is on the r²SCAN+rVV10 structures. For such cells it has no check against measurements. A doped cell is one arrangement in one shape of cell, either of which can decide the sign of a change."], "members": [{"member": "Ca", "note": "As the cell repeats, its added Ca and Hf atoms form an endless network of sites under 4 Å apart. ", "r²SCAN+rVV10": 194.9, "PBEsol": 182.9, "LDA": 207.0, "HSE06": 169.8}, {"member": "Sr", "note": "As the cell repeats, its added Sr and Hf atoms form an endless network of sites under 4 Å apart.", "r²SCAN+rVV10": 39.0, "PBEsol": 54.9, "LDA": 65.0, "HSE06": 32.7}], "agreement": {"margin": 1.5, "all methods": {"on_each_member's_sign": {"agree": 2, "disagree": 0}, "on_each_pair's_order": {"agree": 1, "disagree": 0}}, "PBEsol against r²SCAN+rVV10": {"on_each_member's_sign": {"agree": 2, "disagree": 0}, "on_each_pair's_order": {"agree": 1, "disagree": 0}, "mean_difference": 1.95, "mean_absolute_difference_as_percent_of_the_mean_size": 11.9, "mean_absolute_difference_in_changes_between_members_as_percent_of_their_mean_size": 17.9}, "LDA against r²SCAN+rVV10": {"on_each_member's_sign": {"agree": 2, "disagree": 0}, "on_each_pair's_order": {"agree": 1, "disagree": 0}, "mean_difference": 19.0, "mean_absolute_difference_as_percent_of_the_mean_size": 16.3, "mean_absolute_difference_in_changes_between_members_as_percent_of_their_mean_size": 8.9}, "HSE06 against r²SCAN+rVV10": {"on_each_member's_sign": {"agree": 2, "disagree": 0}, "on_each_pair's_order": {"agree": 1, "disagree": 0}, "mean_difference": -15.7, "mean_absolute_difference_as_percent_of_the_mean_size": 13.4, "mean_absolute_difference_in_changes_between_members_as_percent_of_their_mean_size": 12.1}}}]}